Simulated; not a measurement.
{"formula": "Cu2AuAl", "space_group": "Pmmn", "property": "Bader charges", "method": {"name": "r²SCAN, with Bader's analysis of the density", "program": "our DFT code", "known_error": "In our tests on over 100 crystals, our DFT code's and VASP's mean charges of an element differed by 0.01 e in the median, and by about 0.3 e at most, in perchlorates, where our DFT code's match a calculation with all the electrons."}, "notes": ["A Bader charge is not an oxidation state: in a salt it's usually smaller, and in an alloy it also counts how the atoms share the space.", "Our own script averages the atoms' charges, and gives any maximum of the density on a bond between two like atoms of a non-metal or metalloid to those atoms.", "Electrons between the atoms, as in an electride, count as an atom's unless the density has a maximum there.", "The values leave out spin–orbit coupling."], "structure": {"origin_choice": 2, "cell": {"a": 4.317, "b": 5.314, "c": 4.742}, "sites": [["Cu", "4e", 0.25, 0.0026, 0.1477], ["Au", "2a", 0.25, 0.25, 0.6468], ["Al", "2b", 0.25, 0.75, 0.6759]], "relaxed_in": "r²SCAN", "starting_structure": "a guess, made by putting other elements into another crystal's structure, and relaxing or resizing it with learned potentials"}, "values": {"mean_charges_e": {"Cu": -0.14, "Au": -1.46, "Al": 1.75}, "mean_basin_volumes_Å3": {"Cu": 12.7, "Au": 22.0, "Al": 7.0}}, "ground_state": {"method": "r²SCAN", "program": "our DFT code", "energy_above_hull_meV_per_atom": 0, "magnetic_order": "none"}, "notes_on_the_results": {"notes": ["The remaining notes are on the crystal's structure and ground state.", "An estimate puts this formula's other structure higher. It rests on a stored DFT result in VASP's r²SCAN, shifted by a fit to the scale of our DFT code's r²SCAN. Only the shift depends on a structure that a learned potential relaxed."]}, "run_times": {"this_property": ["Our DFT code, r²SCAN single point with Bader charges (8 atoms, 864 k-points): 29 s on 4 vCPUs (AMD EPYC)."]}}